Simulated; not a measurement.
{"series": "Adsorption of HF on GaN(0001), beyond DFT", "what_changes": "how the surface is ended", "about": "These values are gathered from the members' own records, and the series may have further members that aren't given here. A pair of members is compared in the methods that have both. The methods disagree on it if two put it in opposite orders, each by more than any stated margin, and it's otherwise too close to tell if one is within that margin. Signs are counted likewise. A percentage is null where the mean size is within the margin. Agreement between methods doesn't show that they're right.", "quantities": [{"quantity": "adsorption energy, in eV", "methods_and_checks": ["Plane-wave PAW DFT, with one adsorbate in a periodic slab's cell. A learned potential proposed the poses, r²SCAN+rVV10 relaxed the best, and the other functionals took its lowest structure, which they relaxed again on metals and left as it was elsewhere, so another form may be lower in them. Each value is for the lowest structure found in which the adsorbate stays whole, counted from the clean slab and the free adsorbate, and is negative for binding. A member that reacted in every start, or in effect in its lowest structure, is missing. Reactions weren't searched for and no barrier was calculated, so a member with no remark on a lower product may be only metastable too. Members can also differ in their cell, as each one's coverage shows, and unlike surfaces in their slab's thickness and in how fully they're ended. The methods beyond DFT are single points on r²SCAN+rVV10's structures. The RPA takes the whole slab and PBEsol's orbitals, and rSE adds renormalised single excitations. A CCSD(T)-corrected value is RPA+rSE's on the slab, or failing that r²SCAN+rVV10's, plus CCSD(T)'s difference from it on a capped cluster."], "members": [{"member": "GaN(0001), with NH₂ on three in four of the top Ga atoms and NH₃ on the rest", "note": "1.0 per nm²; hydrogen-bonded; the search also met a lower product of a reaction, at -1.44 eV in r²SCAN+rVV10; in r²SCAN+rVV10 its class is unchecked against measurements; in RPA+rSE its class is unchecked against measurements", "RPA+rSE": -0.42, "RPA": -0.26, "r²SCAN+rVV10": -0.53, "rev-vdW-DF2": -0.45, "RPBE-D3": -0.42, "HSE06-D3": -0.46, "ωB97M-V": -0.36}, {"member": "GaN(0001), with OH on three in four of the top Ga atoms and H₂O on the rest", "note": "1.0 per nm²; H bonded to the surface's O at 1.26 Å, hydrogen-bonded; counted from a metastable form of the clean slab; in r²SCAN+rVV10 its class is unchecked against measurements; in RPA+rSE its class is unchecked against measurements", "RPA+rSE": -0.85, "RPA": -0.68, "r²SCAN+rVV10": -0.96, "rev-vdW-DF2": -0.9, "RPBE-D3": -0.71, "HSE06-D3": -0.9, "ωB97M-V": -0.8}], "agreement": {"margin": 0.05, "all methods": {"on_each_member's_sign": {"agree": 2, "disagree": 0}, "on_each_pair's_order": {"agree": 1, "disagree": 0}}, "RPA against RPA+rSE": {"on_each_member's_sign": {"agree": 2, "disagree": 0}, "on_each_pair's_order": {"agree": 1, "disagree": 0}, "mean_difference": 0.165, "mean_absolute_difference_as_percent_of_the_mean_size": 26.0, "mean_absolute_difference_in_changes_between_members_as_percent_of_their_mean_size": 2.3}, "r²SCAN+rVV10 against RPA+rSE": {"on_each_member's_sign": {"agree": 2, "disagree": 0}, "on_each_pair's_order": {"agree": 1, "disagree": 0}, "mean_difference": -0.11, "mean_absolute_difference_as_percent_of_the_mean_size": 17.3, "mean_absolute_difference_in_changes_between_members_as_percent_of_their_mean_size": 0.0}, "rev-vdW-DF2 against RPA+rSE": {"on_each_member's_sign": {"agree": 2, "disagree": 0}, "on_each_pair's_order": {"agree": 1, "disagree": 0}, "mean_difference": -0.04, "mean_absolute_difference_as_percent_of_the_mean_size": 6.3, "mean_absolute_difference_in_changes_between_members_as_percent_of_their_mean_size": 4.7}, "RPBE-D3 against RPA+rSE": {"on_each_member's_sign": {"agree": 2, "disagree": 0}, "on_each_pair's_order": {"agree": 1, "disagree": 0}, "mean_difference": 0.07, "mean_absolute_difference_as_percent_of_the_mean_size": 11.0, "mean_absolute_difference_in_changes_between_members_as_percent_of_their_mean_size": 32.6}, "HSE06-D3 against RPA+rSE": {"on_each_member's_sign": {"agree": 2, "disagree": 0}, "on_each_pair's_order": {"agree": 1, "disagree": 0}, "mean_difference": -0.045, "mean_absolute_difference_as_percent_of_the_mean_size": 7.1, "mean_absolute_difference_in_changes_between_members_as_percent_of_their_mean_size": 2.3}, "ωB97M-V against RPA+rSE": {"on_each_member's_sign": {"agree": 2, "disagree": 0}, "on_each_pair's_order": {"agree": 1, "disagree": 0}, "mean_difference": 0.055, "mean_absolute_difference_as_percent_of_the_mean_size": 8.7, "mean_absolute_difference_in_changes_between_members_as_percent_of_their_mean_size": 2.3}}}]}